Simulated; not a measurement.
{"what": "One Cl atom of 25 eV hits bare Si(100), with buckled dimers (p(2×2)), along the normal, as an ion from a plasma would", "aimed_at": "point 1 of an evenly scattered sequence", "series": "Other records change one of the energy, the projectile, the angle, the aim and the surface.", "method": "Born–Oppenheimer dynamics on r²SCAN forces from plane-wave PAW DFT in VASP, at a cutoff of 400 eV, with the PAW files Si_GW, H_GW and Cl_h, the Γ point, Gaussian smearing of 0.08 eV and no dipole correction. Our script moved the atoms by velocity Verlet, with a varying time step. The slab was relaxed in r²SCAN, to forces of 0.04 eV/Å, and starts at rest, with no thermal or zero-point motion. The Cl arrives as a neutral atom with 25 eV far from the surface, and stands for an ion that has been neutralised on its way in. It starts spin-polarised, and the total spin is free to change. The atoms at the slab's back are on weak springs, with friction and a mass of at least 16 daltons, so that they take up the shock as a deep solid would. Atoms over 6.1 Å to the side of the first contact have a weaker friction, which takes up what would have spread sideways, unless the projectile has touched them or they're off their sites. Spin-polarised states are tried as atoms come loose. They're also tried every 70 steps while a bond is broken. If a trial's state is lower, and the atom or group that gains the moment is loose, that gets the difference back as motion, having been pulled back by too high a state. Otherwise the difference is lost. Whatever comes clear of the slab is taken out of the cell, and its energy is corrected for the rest of its way by calculating it and the slab apart. The run ends 60 fs after the last atom had 1 eV or was on its way out, or at a limit of time or steps. It goes on for up to 510 fs after the hardest collision while a halogen, or a projectile heavier than He, is driven in and most of the energy is potential, since it may then rebound. If a bond has changed, an atom other than H is over 2 Å from its place, or the slab has gained or lost an atom, it's then relaxed with its back held, which is a sudden quench.", "surface": "The slab was cut from the bulk crystal, with 7 atomic layers and an H-capped back. The lowest 2 layers and their H are held. The p(2×2) buckling stands in for the real face's closely related c(4×2). For this impact it was repeated sideways, to 2 times the area and thickened by 2.7 Å of its crystal. The cell is Si₁₄₄H₃₂, over 236 Å², and 11.9 Å thick. Here only 64 atoms count as its back, and the rest are free.", "known_errors": "This is one trajectory, and no yield or mean. The first collision changes smoothly with the aim and the energy, but what leaves and what damage stays can change wholly with a shift of a few tenths of an Å, as a real surface's vibrations would bring. The surface is undamaged, where one under a plasma is soon disordered. The electrons stay in their ground state, so an ion's neutralisation energy and any heating of the electrons are left out. Along the part of its path that lies no more than 1 Å outside the slab, Lindhard and Scharff's formula puts the projectile's loss to them at 1.4 eV (6% of its energy), which is only a rough guide for so slow an atom. The usual cells' sizes and frictions were tested with the learned potential NEP89 and a ZBL repulsion, on 780 impacts of Ar at 25 to 75 eV on 13 surfaces, against cells of about 800 to 1,500 atoms, which for the amorphous ones were wider but no deeper. The projectile's fate was the same in 97%, and the energy that it kept differed by a mean 0.4% of the impact's. Where either cell lost an atom off its top, both lost as many in about 70%. The counts of broken bonds differed by 28% of their mean. This sort of impact hasn't been checked against measurements.", "depths": "Depths count down from the host's top, which is the highest atom of its own elements in the slab at rest, outside any loose molecule, and are negative above that. Bonds are judged by distance.", "first_atoms_near_the_line_of_flight_in_r²SCAN": [{"atom": "Si", "depth_Å": 0.0, "off_the_line_by_Å": 1.79, "bonded_to": "3 Si", "its_shortest_bond_Å": 2.32}, {"atom": "Si", "depth_Å": 1.43, "off_the_line_by_Å": 0.84, "bonded_to": "4 Si", "its_shortest_bond_Å": 2.33}, {"atom": "Si", "depth_Å": 2.67, "off_the_line_by_Å": 1.49, "bonded_to": "4 Si", "its_shortest_bond_Å": 2.38}, {"atom": "Si", "depth_Å": 4.08, "off_the_line_by_Å": 1.92, "bonded_to": "4 Si", "its_shortest_bond_Å": 2.37}], "outcome_in_r²SCAN": "The Cl stays, and once relaxed lies 1.0 Å above the host's top, bonded to 1 Si (2.10 Å). Nothing leaves within 418 fs. Once relaxed, atoms of the slab that have moved by over 1 Å: 3 Si (the deepest began 1.4 Å beneath the host's top). The furthest move is 2.81 Å. Bonds between its remaining atoms that are broken: 3 Si–Si. New ones: 3 Si–Si (2.39 to 2.49 Å).", "the_trajectory_in_r²SCAN": {"fs": 418, "steps": 189, "the_projectile's_greatest_depth_Å": 2.06, "its_closest_approaches_Å": {"Si": 1.6}, "falls_to_a_lower_electronic_state": ["0.03 eV at 277 fs"], "greatest_kinetic_energy_of_one_of_the_slab's_atoms_eV": {"Si": {"in_the_trajectory": 8.73, "from_a_head-on_collision_of_two_free_atoms": 24.66}}, "where_the_energy_is_at_the_end_eV": {"the_motion_of_all_that_left": 0.0, "the_motion_of_all_that_stayed": 8.48, "potential_energy": 10.11, "taken_up_by_friction": 6.27, "lost_in_changes_of_electronic_state": 0.03, "lost_by_the_total's_error": 0.1}, "some_steps": {"columns": ["fs", "the projectile's depth, Å", "its kinetic energy, eV", "its nearest atom, Å", "the slab's kinetic energy, eV", "the potential energy, eV"], "rows": [[0.8, -3.31, 25.78, "Si 3.76", 0.0, -0.78], [6.1, -2.68, 26.28, "Si 3.22", 0.0, -1.28], [11.3, -2.05, 27.04, "Si 2.70", 0.02, -2.05], [16.5, -1.42, 27.57, "Si 2.24", 0.06, -2.61], [21.6, -0.79, 25.87, "Si 1.87", 0.1, -0.94], [27.2, -0.17, 21.52, "Si 1.77", 1.03, 2.47], [32.5, 0.35, 14.66, "Si 1.60", 5.02, 5.35], [33.5, 0.43, 13.38, "Si 1.60", 6.36, 5.28], [62.6, 1.68, 3.93, "Si 2.08", 13.61, 7.45], [143.9, 2.02, 0.23, "Si 2.51", 5.13, 19.15], [282.7, 0.66, 1.09, "Si 2.28", 7.92, 12.56], [378.7, -1.04, 0.14, "Si 2.26", 8.42, 11.09]]}}, "the_hardest_collision": {"about": "The step with the greatest force on the projectile, before anything had left. Its potential energy counts from the slab at rest and the projectile far away, and is a single point in each method on r²SCAN's structures. ", "fs": 32.5, "depth_Å": 0.35, "nearest_atom": "Si", "distance_Å": 1.6, "r²SCAN_force_eV_per_Å": 27.6, "the_projectile's_kinetic_energy_eV": 14.66, "potential_energy_eV": {"r²SCAN": 5.35, "r²SCAN+rVV10": 5.18, "PBEsol": 4.59, "RPBE": 5.91}, "the_methods'_spread": "1.32 eV, which is 5% of the impact's energy", "potential_energy_in_tests_eV": {"r²SCAN with a cutoff of 600 eV": 5.32}}, "afterwards": {"about": "The slab was relaxed in r²SCAN to forces of 0.03 eV/Å, which can leave a few tenths of an eV of strain. The lasting energy is that of this slab over the untouched slab's and the free projectile's. The other methods' are single points on r²SCAN's structures. One k-point couples the damage to its periodic images, so each method's value includes +0.60 eV, by which a shifted 2×2 mesh changes r²SCAN's on the same structures.", "lasting_energy_eV (negative is downhill)": {"r²SCAN": -0.36, "r²SCAN+rVV10": -0.52, "PBEsol": -0.88, "RPBE": -0.04}, "methods_on_its_sign": "too near zero to tell", "starting_places_with_no_like_atom_within_1_Å": "3 Si", "net_moment_before_and_after_μB": [0.0, 1.0], "the_projectile's_place": "1.27 -0.90 0.99", "the_furthest_moves_of_over_1_Å": ["Si from -1.78 -0.08 0.00 to -4.47 0.46 0.63", "Si from -3.34 1.48 -0.71 to -4.63 2.58 -0.25", "Si from 2.91 -1.90 -1.45 to 2.53 -1.40 -0.61"]}, "starting_structure": {"about": "36 atoms at and beneath the first contact, relaxed in r²SCAN. All places are in Cartesian Å, with x and y from the aim, and z from the host's top. The line of flight crosses x = y = 0 at z = 1.99.", "cell": [[10.872, 10.872, 0.0], [-10.872, 10.872, 0.0], [0.0, 0.0, 25.9]], "r²SCAN_gap_on_these_k-points_eV": 0.43, "atoms": ["Si -1.78 -0.08 0.00", "Si 3.65 5.36 0.00", "Si -0.88 4.45 -0.01", "Si 4.55 -0.98 -0.01", "Si -6.32 -0.98 -0.01", "Si -0.88 -6.42 -0.01", "Si -4.76 -2.54 -0.70", "Si 0.69 2.89 -0.71", "Si 2.09 -3.95 -0.71", "Si -3.34 1.48 -0.71", "Si -0.12 0.83 -1.43", "Si -2.70 -1.73 -1.43", "Si 2.74 3.70 -1.44", "Si 2.91 -1.90 -1.45", "Si -2.53 3.54 -1.45", "Si 0.04 -4.76 -1.45", "Si -5.40 0.67 -1.45", "Si 5.47 0.67 -1.45", "Si 0.04 6.11 -1.45", "Si -1.33 -3.25 -2.67", "Si 1.39 -0.53 -2.67", "Si 4.11 2.19 -2.68", "Si -1.32 2.18 -2.98", "Si -4.04 -0.53 -2.98", "Si 1.39 4.90 -2.98", "Si 4.11 -3.25 -2.98", "Si 0.05 -1.92 -4.08", "Si 2.73 0.85 -4.08", "Si -2.71 -4.59 -4.08", "Si -2.66 0.81 -4.31", "Si 0.01 3.57 -4.31", "Si -1.27 -0.59 -5.55", "Si 1.41 2.17 -5.55", "Si 1.37 -3.23 -5.55", "Si 4.05 -0.48 -5.55", "Si 0.05 0.81 -6.90"]}, "run_times": ["r²SCAN relaxation in VASP (176 atoms): 1,310 s on 32 vCPUs (Intel Xeon).", "single points of a free atom or molecule in VASP, in several spin states (r²SCAN), 2 runs (1 atoms): 28 to 45 s each on 16 vCPUs (AMD EPYC).", "a leg of a r²SCAN trajectory in VASP, 7 runs (177 atoms): 1,938 to 7,733 s each on 32 vCPUs (AMD EPYC, Intel Xeon).", "r²SCAN relaxation in VASP, after an impact (177 atoms): 5,972 s on 32 vCPUs (AMD EPYC).", "single points in VASP (r²SCAN, r²SCAN+rVV10, PBEsol, RPBE), 3 runs (176 to 177 atoms): 286 to 688 s each on 32 vCPUs (AMD EPYC, Intel Xeon).", "single points of a free atom or molecule in VASP, in several spin states (r²SCAN, r²SCAN+rVV10, PBEsol, RPBE) (1 atoms): 68 s on 16 vCPUs (AMD EPYC).", "single point in VASP (r²SCAN), 4 runs (176 to 177 atoms): 477 to 2,085 s each on 32 vCPUs (AMD EPYC, Intel Xeon).", "r²SCAN single point in VASP, with Bader's charges by critic2 (176 atoms): 283 s on 32 vCPUs (AMD EPYC)."]}